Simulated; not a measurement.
{"material": "P6₃/mmc La(0001) on Pmc2₁ ScAlN₂(010) [wurtzite (10-10)]", "family": "metals on semiconductors and insulators", "design": {"substrate": "ScAlN2", "film": "La", "fit": 1}, "method": "One abrupt interface between two stoichiometric slabs in vacuum, at 0 K, with the film strained to the substrate. Indices are on the axes of each space group's standard setting. Each crystal was relaxed beforehand in r²SCAN+rVV10 in VASP. The learned potential PET-MAD ranked its faces and endings, and with D3 chose the arrangement, and but for magnetic metals and some other magnets set the film's thinning and inner displacements and each slab's far face, which DFT holds as they are. r²SCAN+rVV10 in our DFT code (PAW, 480 eV, dipole correction) relaxed up to 6 Å on each side of the interface, and the same atoms of each slab alone, for up to three pairs of endings. The values are those of the pair with the highest work of separation less the cost of its two cuts, which is the potential's less what the bare slabs gain in DFT. Band edges are those of the unstrained bulk crystals in HSE06, plus any spin–orbit shift from r²SCAN in VASP, lined up by the atoms' potentials in each slab's middle, and followed to the interface along any field there.", "check_against_measurements": {"summary": "The barriers were compared with published measurements on 249 pairs, whatever face was measured and with a pair's two barriers related by its measured gap, and were 0.45 eV off for electrons and 0.53 for holes (root mean square), with the largest misses on wide gaps. Their differences between two substrates under one metal beat predicting none, though for electrons only narrowly without the gaps of over 5 eV, but those between two metals on one substrate didn't: they were 0.44 eV off against 0.38, though 70% of those measured at 0.2 eV or more had the right sign. The works were compared with those of 62 pairs, mostly from liquid drops on ceramics or glass and then raised by 28% (the median by which the solid metals' calculated surface energies exceed their liquids' measured surface tensions), and were 0.76 J/m² too high on average, most of all on nitrides, SiC and diamond, and their differences were worse than predicting none (1.04 against 0.54 J/m²). The dipole is unchecked. Where two metals' barriers were calculated to differ by 0.65 eV or more, the measured difference was typically a third of that, so a ranking of metals is the calculation's, and may not hold in real contacts. The 25 electron barriers that were calculated at 0.6 eV or less, with 1.5 eV or more for holes, were 0.5 eV too low on average. About a fifth of the library was added after this comparison: most of its magnets, ordered alloys and semimetals, every crystal of over 24 atoms, and those with Pr, Nd or a noble gas. Eleven electron barriers with those metals, seven of them Cr's, were then 0.77 eV off, or 0.43 without Cr on BN, which was 2.2 eV too low. Three more were stopped unfinished.", "properties": {"electron barrier": {"bar": "missed, with an error in a change of substrate of 0.63 eV, against a bar of 0.40 and 1.31 for predicting no change", "least_change_taken_as_resolved": "0.65 eV"}, "hole barrier": {"bar": "missed, with an error in a change of substrate of 0.80 eV, against a bar of 0.40 and 1.71 for predicting no change", "least_change_taken_as_resolved": "0.8 eV"}}, "failed": {"a barrier's change between two metals on one substrate": "an error of 0.44 eV, against a bar of 0.40 and 0.38 for predicting no change", "work of separation": "an error in a change of 1.04 J/m², against a bar of 0.45 and 0.54 for predicting no change"}}, "known_limit": "Against measurements of liquid metals on crystals with a gap, this method's works of separation did worse than predicting no change. They are those of ideal, clean faces, and can be many times the measured ones, above all on diamond, SiC and nitrides.", "warnings": ["Under this face, ScAlN₂'s ordered cell has planes with unlike shares of Sc and Al, where a random alloy's are alike. So its bare levels and the values belong to this ordering and ending, and needn't be the alloy's.", "ScAlN₂ is a small ordered cell, which stands for a crystal whose mixed atoms are usually disordered. Its gap and band edges may differ from a random one's by a few tenths of an eV.", "Nothing tests how far the two crystals would react in time, or whether this interface could be grown. Other faces, endings or oxygen contents can give very different values."], "caution": "Some of these results are doubtful; see the notes after them.", "substrate": {"formula": "ScAlN2", "space_group": "Pmc2_1", "lattice_lengths_A": [3.322, 5.916, 4.934], "face": "(010)", "cells_in_the_ending": 1, "outer_planes_before_relaxing": "ScN, AlN at 1.0 Å, AlN at 2.8 Å", "on_the_relaxed_bare_face": "each element's outermost atom lies at a depth of 0.0 Å for Sc, 0.0 Å for N and 0.9 Å for Al", "hse06_gap_eV": 4.21, "r2scan_rvv10_gap_without_spin_orbit_coupling_eV": 3.37, "spin_orbit_coupling_included": false, "bare_ionisation_energy_eV": 4.51, "bare_electron_affinity_eV": 0.3}, "film": {"formula": "La", "space_group": "P6_3/mmc", "lattice_lengths_A": [3.75, 3.75, 11.956], "face": "(0001)", "cells_in_the_ending": 1, "outer_planes_before_relaxing": "La, La at 3.0 Å", "note": "The lattice lengths are the unstrained crystal's, and the bare levels the strained film's.", "bare_work_function_eV": 3.34}, "fit": "8 cells of La(0001) on 6 of ScAlN₂(010), with [1-100] along [100], in 98.3 Å² and 224 atoms; the film is strained by +2.3% and −1.3% in the plane and −0.5% along its normal", "values": {"electron_barrier_eV": 1.31, "hole_barrier_eV": 2.9, "work_of_separation_J_per_m2": 1.94, "shortest_distance_across_A": 2.72, "interface_dipole_eV": 1.73}, "standard_errors": {}, "definitions": {"electron_barrier_eV": "The substrate's conduction edge less the Fermi level.", "hole_barrier_eV": "The Fermi level less the substrate's valence edge.", "work_of_separation_J_per_m2": "The energy to part the interface into two relaxed slabs, with the film still strained.", "shortest_distance_across_A": "The shortest distance between an atom of the substrate and one of the film.", "interface_dipole_eV": "How far joining raises the film's levels against the substrate's, from where a common vacuum level puts them."}, "search": ["the learned potential PET-MAD, with D3's dispersion, relaxed 32 placings, and has a work of separation of 2.14 J/m² for this one", "ScAlN₂ ends, before relaxing and in one cell of its face, in ScN, AlN at 1.0 Å, AlN at 2.8 Å", "La ends, before relaxing and in one cell of its face, in La, La at 3.0 Å", "ScAlN₂'s indices are on its ordered cell's axes, and its (010) is the (10-10) face of its parent wurtzite"], "other_endings": [], "bonding": "shortest distance across 2.72 Å (La–N, the film's atom first); contacts within 1.17 times their covalent radii and 0.7 Å of both atoms' shortest: La–N 12.2 per nm² at 2.72–2.96 Å, La–Al 6.1 per nm² at 3.15–3.36 Å, La–Sc 11.2 per nm² at 3.21–3.86 Å", "structure": {"cell_A": [[6.643, 0.0, 0.0], [0.0, 14.802, 0.0], [0.0, 0.0, 46.08]], "symbols": "Sc N Al N N Al N Sc Sc N Al N N Al N Sc Sc N Al N N Al N Sc Sc N Al N N Al N Sc Sc N Al N N Al N Sc Sc N Al N N Al N Sc Sc N Al N N Al N Sc Sc N Al N N Al N Sc Sc N Al N N Al N Sc Sc N Al N N Al N Sc Sc N Al N N Al N Sc Sc N Al N N Al N Sc Sc N Al N N Al N Sc Sc N Al N N Al N Sc Sc N Al N N Al N Sc Sc N Al N N Al N Sc Sc N Al N N Al N Sc Sc N Al N N Al N Sc Sc N Al N N Al N Sc Sc N Al N N Al N Sc Sc N Al N N Al N Sc Sc N Al N N Al N Sc Sc N Al N N Al N Sc Sc N Al N N Al N Sc La La La La La La La La La La La La La La La La La La La La La La La La La La La La La La La La", "substrate_atoms": 192, "positions_from_the_learned_potential_A": [[6.64, 14.77, 6.73], [6.64, 2.86, 6.76], [1.65, 2.43, 7.59], [1.65, 0.51, 7.74], [1.66, 2.97, 9.41], [1.66, 4.84, 9.53], [6.64, 0.31, 10.43], [6.64, 2.47, 10.48], [0.0, 0.0, 12.55], [0.0, 2.77, 12.6], [1.66, 2.38, 13.52], [1.66, 0.5, 13.64], [1.66, 2.96, 15.3], [1.66, 4.84, 15.41], [0.0, 0.31, 16.34], [0.0, 2.47, 16.39], [0.0, 0.0, 18.47], [0.0, 2.77, 18.51], [1.66, 2.38, 19.44], [1.66, 0.5, 19.56], [1.66, 2.96, 21.21], [1.66, 4.84, 21.33], [0.0, 0.31, 22.26], [0.0, 2.47, 22.31], [6.64, 0.02, 24.35], [6.64, 2.8, 24.45], [1.67, 2.4, 25.33], [1.66, 0.52, 25.44], [1.67, 2.95, 27.14], [1.66, 4.85, 27.26], [6.64, 0.23, 28.21], [0.05, 2.38, 28.25], [6.64, 4.9, 6.73], [6.64, 7.8, 6.76], [1.65, 7.37, 7.59], [1.65, 5.45, 7.74], [1.66, 7.9, 9.41], [1.66, 9.78, 9.53], [6.64, 5.24, 10.43], [6.64, 7.41, 10.48], [0.0, 4.94, 12.55], [0.0, 7.71, 12.6], [1.66, 7.31, 13.52], [1.66, 5.43, 13.64], [1.66, 7.9, 15.3], [1.66, 9.78, 15.41], [0.0, 5.24, 16.34], [0.0, 7.4, 16.39], [0.0, 4.94, 18.47], [0.0, 7.71, 18.51], [1.66, 7.31, 19.44], [1.66, 5.43, 19.56], [1.66, 7.9, 21.21], [1.66, 9.78, 21.33], [0.0, 5.24, 22.26], [0.0, 7.4, 22.31], [0.01, 4.95, 24.36], [0.01, 7.7, 24.44], [1.66, 7.31, 25.36], [1.66, 5.43, 25.5], [1.66, 7.93, 27.16], [1.66, 9.82, 27.2], [0.0, 5.27, 28.26], [6.62, 7.44, 28.23], [6.64, 9.84, 6.73], [6.64, 12.73, 6.76], [1.65, 12.3, 7.59], [1.65, 10.38, 7.74], [1.66, 12.84, 9.41], [1.66, 14.71, 9.53], [6.64, 10.18, 10.43], [6.64, 12.34, 10.48], [0.0, 9.87, 12.55], [0.0, 12.64, 12.6], [1.66, 12.24, 13.52], [1.66, 10.36, 13.64], [1.66, 12.83, 15.3], [1.66, 14.71, 15.41], [0.0, 10.18, 16.34], [0.0, 12.34, 16.39], [0.0, 9.87, 18.47], [0.0, 12.64, 18.51], [1.66, 12.24, 19.44], [1.66, 10.36, 19.56], [1.66, 12.83, 21.21], [1.66, 14.71, 21.33], [0.0, 10.18, 22.26], [0.0, 12.34, 22.31], [0.0, 9.85, 24.35], [0.0, 12.66, 24.41], [1.66, 12.25, 25.28], [1.66, 10.37, 25.44], [1.67, 12.86, 27.05], [1.67, 14.73, 27.18], [0.01, 10.24, 28.23], [0.01, 12.42, 28.1], [3.32, 14.77, 6.73], [3.32, 2.86, 6.76], [4.98, 2.43, 7.59], [4.98, 0.51, 7.74], [4.98, 2.97, 9.41], [4.98, 4.84, 9.53], [3.32, 0.31, 10.43], [3.32, 2.47, 10.48], [3.32, 0.0, 12.55], [3.32, 2.77, 12.6], [4.98, 2.38, 13.52], [4.98, 0.5, 13.64], [4.98, 2.96, 15.3], [4.98, 4.84, 15.41], [3.32, 0.31, 16.34], [3.32, 2.47, 16.39], [3.32, 0.0, 18.47], [3.32, 2.77, 18.51], [4.98, 2.38, 19.44], [4.98, 0.5, 19.56], [4.98, 2.96, 21.21], [4.98, 4.84, 21.33], [3.32, 0.31, 22.26], [3.32, 2.47, 22.31], [3.33, 0.02, 24.35], [3.33, 2.8, 24.45], [4.99, 2.41, 25.37], [4.98, 0.53, 25.46], [4.99, 2.96, 27.21], [4.98, 4.86, 27.23], [3.33, 0.24, 28.22], [3.29, 2.41, 28.25], [3.32, 4.9, 6.73], [3.32, 7.8, 6.76], [4.98, 7.37, 7.59], [4.98, 5.45, 7.74], [4.98, 7.9, 9.41], [4.98, 9.78, 9.53], [3.32, 5.24, 10.43], [3.32, 7.41, 10.48], [3.32, 4.94, 12.55], [3.32, 7.71, 12.6], [4.98, 7.31, 13.52], [4.98, 5.43, 13.64], [4.98, 7.9, 15.3], [4.98, 9.78, 15.41], [3.32, 5.24, 16.34], [3.32, 7.4, 16.39], [3.32, 4.94, 18.47], [3.32, 7.71, 18.51], [4.98, 7.31, 19.44], [4.98, 5.43, 19.56], [4.98, 7.9, 21.21], [4.98, 9.78, 21.33], [3.32, 5.24, 22.26], [3.32, 7.4, 22.31], [3.32, 4.95, 24.36], [3.32, 7.7, 24.44], [4.99, 7.31, 25.34], [4.99, 5.43, 25.48], [5.0, 7.94, 27.11], [4.99, 9.82, 27.23], [3.32, 5.28, 28.26], [3.37, 7.47, 28.22], [3.32, 9.84, 6.73], [3.32, 12.73, 6.76], [4.98, 12.3, 7.59], [4.98, 10.38, 7.74], [4.98, 12.84, 9.41], [4.98, 14.71, 9.53], [3.32, 10.18, 10.43], [3.32, 12.34, 10.48], [3.32, 9.87, 12.55], [3.32, 12.64, 12.6], [4.98, 12.24, 13.52], [4.98, 10.36, 13.64], [4.98, 12.83, 15.3], [4.98, 14.71, 15.41], [3.32, 10.18, 16.34], [3.32, 12.34, 16.39], [3.32, 9.87, 18.47], [3.32, 12.64, 18.51], [4.98, 12.24, 19.44], [4.98, 10.36, 19.56], [4.98, 12.83, 21.21], [4.98, 14.71, 21.33], [3.32, 10.18, 22.26], [3.32, 12.34, 22.31], [3.33, 9.85, 24.35], [3.32, 12.66, 24.41], [4.99, 12.23, 25.27], [4.99, 10.36, 25.45], [4.98, 12.84, 27.04], [4.98, 14.71, 27.19], [3.31, 10.21, 28.22], [3.33, 12.37, 28.09], [0.54, 0.57, 39.35], [4.98, 0.58, 36.59], [6.03, 2.3, 33.41], [4.97, 0.14, 30.44], [0.54, 4.27, 39.35], [4.98, 4.28, 36.59], [6.59, 5.8, 33.67], [5.06, 4.6, 30.33], [3.87, 2.42, 39.35], [1.65, 2.43, 36.59], [3.3, 4.47, 33.67], [1.8, 2.38, 31.71], [0.54, 7.97, 39.35], [4.98, 7.98, 36.59], [6.41, 9.88, 33.78], [5.12, 7.79, 31.72], [3.87, 6.12, 39.35], [1.65, 6.13, 36.59], [2.72, 8.04, 33.44], [1.74, 5.53, 30.43], [0.54, 11.67, 39.35], [4.98, 11.68, 36.59], [6.58, 13.3, 33.21], [5.03, 10.74, 30.46], [3.87, 9.82, 39.35], [1.65, 9.83, 36.59], [3.27, 11.79, 33.17], [1.65, 9.9, 30.35], [3.87, 13.52, 39.35], [1.65, 13.53, 36.59], [3.07, 0.37, 33.79], [1.74, 14.29, 30.38]], "relaxed_positions_A": [[6.64, 14.77, 6.73], [6.64, 2.86, 6.76], [1.65, 2.43, 7.59], [1.65, 0.51, 7.74], [1.66, 2.97, 9.41], [1.66, 4.84, 9.53], [6.64, 0.31, 10.43], [6.64, 2.47, 10.48], [0.0, 0.0, 12.55], [0.0, 2.77, 12.6], [1.66, 2.38, 13.52], [1.66, 0.5, 13.64], [1.66, 2.96, 15.3], [1.66, 4.84, 15.41], [0.0, 0.31, 16.34], [0.0, 2.47, 16.39], [0.0, 0.0, 18.47], [0.0, 2.77, 18.51], [1.66, 2.38, 19.44], [1.66, 0.5, 19.56], [1.66, 2.96, 21.21], [1.66, 4.84, 21.33], [0.0, 0.31, 22.26], [0.0, 2.47, 22.31], [6.63, 0.0, 24.37], [6.63, 2.79, 24.42], [1.65, 2.39, 25.33], [1.65, 0.51, 25.44], [1.65, 2.93, 27.11], [1.65, 4.82, 27.26], [6.63, 0.25, 28.21], [0.02, 2.44, 28.24], [6.64, 4.9, 6.73], [6.64, 7.8, 6.76], [1.65, 7.37, 7.59], [1.65, 5.45, 7.74], [1.66, 7.9, 9.41], [1.66, 9.78, 9.53], [6.64, 5.24, 10.43], [6.64, 7.41, 10.48], [0.0, 4.94, 12.55], [0.0, 7.71, 12.6], [1.66, 7.31, 13.52], [1.66, 5.43, 13.64], [1.66, 7.9, 15.3], [1.66, 9.78, 15.41], [0.0, 5.24, 16.34], [0.0, 7.4, 16.39], [0.0, 4.94, 18.47], [0.0, 7.71, 18.51], [1.66, 7.31, 19.44], [1.66, 5.43, 19.56], [1.66, 7.9, 21.21], [1.66, 9.78, 21.33], [0.0, 5.24, 22.26], [0.0, 7.4, 22.31], [-0.01, 4.94, 24.38], [-0.0, 7.7, 24.42], [1.65, 7.3, 25.37], [1.65, 5.42, 25.49], [1.65, 7.91, 27.14], [1.64, 9.8, 27.23], [-0.02, 5.22, 28.23], [6.62, 7.39, 28.22], [6.64, 9.84, 6.73], [6.64, 12.73, 6.76], [1.65, 12.3, 7.59], [1.65, 10.38, 7.74], [1.66, 12.84, 9.41], [1.66, 14.71, 9.53], [6.64, 10.18, 10.43], [6.64, 12.34, 10.48], [0.0, 9.87, 12.55], [0.0, 12.64, 12.6], [1.66, 12.24, 13.52], [1.66, 10.36, 13.64], [1.66, 12.83, 15.3], [1.66, 14.71, 15.41], [0.0, 10.18, 16.34], [0.0, 12.34, 16.39], [0.0, 9.87, 18.47], [0.0, 12.64, 18.51], [1.66, 12.24, 19.44], [1.66, 10.36, 19.56], [1.66, 12.83, 21.21], [1.66, 14.71, 21.33], [0.0, 10.18, 22.26], [0.0, 12.34, 22.31], [-0.01, 9.86, 24.37], [-0.01, 12.65, 24.41], [1.65, 12.24, 25.32], [1.65, 10.37, 25.45], [1.66, 12.85, 27.08], [1.66, 14.73, 27.21], [0.01, 10.25, 28.25], [0.0, 12.46, 28.18], [3.32, 14.77, 6.73], [3.32, 2.86, 6.76], [4.98, 2.43, 7.59], [4.98, 0.51, 7.74], [4.98, 2.97, 9.41], [4.98, 4.84, 9.53], [3.32, 0.31, 10.43], [3.32, 2.47, 10.48], [3.32, 0.0, 12.55], [3.32, 2.77, 12.6], [4.98, 2.38, 13.52], [4.98, 0.5, 13.64], [4.98, 2.96, 15.3], [4.98, 4.84, 15.41], [3.32, 0.31, 16.34], [3.32, 2.47, 16.39], [3.32, 0.0, 18.47], [3.32, 2.77, 18.51], [4.98, 2.38, 19.44], [4.98, 0.5, 19.56], [4.98, 2.96, 21.21], [4.98, 4.84, 21.33], [3.32, 0.31, 22.26], [3.32, 2.47, 22.31], [3.32, 0.0, 24.37], [3.32, 2.79, 24.42], [4.98, 2.38, 25.36], [4.97, 0.5, 25.46], [4.98, 2.94, 27.15], [4.97, 4.83, 27.23], [3.31, 0.27, 28.23], [3.29, 2.45, 28.23], [3.32, 4.9, 6.73], [3.32, 7.8, 6.76], [4.98, 7.37, 7.59], [4.98, 5.45, 7.74], [4.98, 7.9, 9.41], [4.98, 9.78, 9.53], [3.32, 5.24, 10.43], [3.32, 7.41, 10.48], [3.32, 4.94, 12.55], [3.32, 7.71, 12.6], [4.98, 7.31, 13.52], [4.98, 5.43, 13.64], [4.98, 7.9, 15.3], [4.98, 9.78, 15.41], [3.32, 5.24, 16.34], [3.32, 7.4, 16.39], [3.32, 4.94, 18.47], [3.32, 7.71, 18.51], [4.98, 7.31, 19.44], [4.98, 5.43, 19.56], [4.98, 7.9, 21.21], [4.98, 9.78, 21.33], [3.32, 5.24, 22.26], [3.32, 7.4, 22.31], [3.31, 4.94, 24.38], [3.31, 7.7, 24.42], [4.97, 7.31, 25.35], [4.97, 5.43, 25.47], [4.98, 7.92, 27.12], [4.98, 9.8, 27.28], [3.32, 5.25, 28.23], [3.34, 7.44, 28.23], [3.32, 9.84, 6.73], [3.32, 12.73, 6.76], [4.98, 12.3, 7.59], [4.98, 10.38, 7.74], [4.98, 12.84, 9.41], [4.98, 14.71, 9.53], [3.32, 10.18, 10.43], [3.32, 12.34, 10.48], [3.32, 9.87, 12.55], [3.32, 12.64, 12.6], [4.98, 12.24, 13.52], [4.98, 10.36, 13.64], [4.98, 12.83, 15.3], [4.98, 14.71, 15.41], [3.32, 10.18, 16.34], [3.32, 12.34, 16.39], [3.32, 9.87, 18.47], [3.32, 12.64, 18.51], [4.98, 12.24, 19.44], [4.98, 10.36, 19.56], [4.98, 12.83, 21.21], [4.98, 14.71, 21.33], [3.32, 10.18, 22.26], [3.32, 12.34, 22.31], [3.32, 9.86, 24.38], [3.32, 12.64, 24.41], [4.98, 12.23, 25.32], [4.98, 10.35, 25.47], [4.97, 12.82, 27.07], [4.97, 14.7, 27.22], [3.29, 10.2, 28.23], [3.32, 12.35, 28.17], [0.74, 0.48, 39.51], [5.17, 0.49, 36.75], [6.3, 2.27, 33.78], [5.0, 0.37, 30.47], [0.74, 4.18, 39.51], [5.17, 4.19, 36.75], [6.59, 5.85, 33.88], [5.0, 4.63, 30.39], [4.06, 2.33, 39.51], [1.85, 2.34, 36.75], [3.27, 4.37, 33.89], [1.83, 2.49, 31.62], [0.74, 7.88, 39.51], [5.17, 7.89, 36.75], [6.49, 9.91, 33.93], [5.16, 7.76, 31.62], [4.06, 6.03, 39.51], [1.85, 6.04, 36.75], [2.96, 7.95, 33.78], [1.69, 5.59, 30.48], [0.74, 11.58, 39.51], [5.17, 11.59, 36.75], [6.59, 13.32, 33.27], [5.1, 10.83, 30.48], [4.06, 9.73, 39.51], [1.85, 9.74, 36.75], [3.28, 11.67, 33.24], [1.68, 9.79, 30.37], [4.06, 13.43, 39.51], [1.85, 13.44, 36.75], [3.15, 0.33, 33.94], [1.81, 14.32, 30.4]], "largest_force_eV_per_A": 0.144}, "notes_on_the_results": {"warnings": ["The slab of ScAlN₂ carries a field, by which its levels are put 0.15 eV lower at the interface than in its middle. The values are less sure for that.", "In the joined cell, through much of the slab of La, some distances between neighbours have changed by about 0.4 Å beyond any strain, so it may no longer have the structure that is named.", "Relaxation hadn't settled in the joined cell (0.14 eV/Å)."]}, "run_times": ["structure search with the learned potential PET-MAD and D3 (224 atoms): 454 s on 16 vCPUs (AMD EPYC).", "r²SCAN+rVV10 potentials and edges of a bulk crystal in our DFT code (8 atoms): 4 s on 16 vCPUs (AMD EPYC).", "HSE06 band edges of a bulk crystal in our DFT code (8 atoms): 5 s on 16 vCPUs (AMD EPYC).", "r²SCAN+rVV10 relaxation of a slab in our DFT code, 4 runs (32 to 224 atoms): 867 to 11,511 s each on 16 vCPUs (Intel Xeon).", "r²SCAN+rVV10 single point of a slab in our DFT code, 2 runs (32 to 224 atoms): 250 to 4,286 s each on 16 vCPUs (Intel Xeon).", "r²SCAN+rVV10 relaxation of a slab in our DFT code (192 atoms): 277 s on 16 vCPUs (Intel Xeon).", "r²SCAN+rVV10 single point of a slab in our DFT code (192 atoms): 238 s on 16 vCPUs (Intel Xeon)."]}